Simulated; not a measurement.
{"formula": "Fr2BrCl7", "space_group": "I4/mmm", "property": "relaxed structure and formation energy", "method": {"name": "r²SCAN+rVV10", "program": "dft", "known_error": "On compounds with a large volume per atom in our tests, it missed measured formation enthalpies by 0.06 eV per atom and volumes by 1.7% on average."}, "notes": ["A learned potential took the relaxation's first steps, and DFT finished it. No distortion of lower symmetry was looked for, except any that an order of spins or orbitals brings, so the crystal may be unstable against one.", "The values with spin–orbit coupling rest on a further run, with no atom moved. All the others leave it out.", "The hull is built from a list of measured and predicted phases of these elements, in the same method. Most of those were relaxed by a learned potential and then loosely by DFT, which in a few left the potential's cell as it was.", "A label such as Cl1 counts that element's sites, in the structure's order.", "The formation energy is relative to bcc Fr (a calculated form, as the solid has never been made), solid Br₂ and Cl₂ molecules.", "Our list of phases has no other structure of this formula, so none was compared.", "Nearly all the compounds of Fr from which the hull is built are copies of like elements' compounds, so a missing competing phase is likelier than usual.", "DFT overbinds the Cl₃⁻ ion. In our test of the free ion, Cl⁻ and Cl₂ bind by 1.07 eV in CCSD(T), but by 1.50 in r²SCAN and 1.29 in HSE06. So a crystal that holds it can seem more stable than it is, by about that difference for each ion. In our tests on three salts of Br₃⁻ and I₃⁻, which are measured from the solid halogens, r²SCAN and HSE06 differed by under 0.1 eV, against 0.6 to 0.7 for those of F₃⁻.", "Francium has no stable isotope, so this crystal is radioactive.", "The gap of a halide in r²SCAN+rVV10 is typically 25 to 35% too narrow, by our tests."], "values": {"formation_energy_eV_per_atom": -1.054, "energy_above_hull_meV_per_atom": 40, "band_gap_eV": 2.19, "gap_is_direct": true, "least_direct_gap_eV": 2.19, "density_g_per_cm3": 3.99, "volume_Å3_per_atom": 32.2, "magnetic_order": "none", "formation_energy_with_spin_orbit_eV_per_atom": -1.053, "band_gap_with_spin_orbit_eV": 2.14, "least_direct_gap_with_spin_orbit_eV": 2.14, "dimensions_of_bonding": 3, "is_polar": false, "nearest_neighbours_Å": {"Cl–Cl": 2.29, "Br–Cl": 2.4, "Fr–Cl": 3.86}, "neighbours": {"Fr": "12 Cl at 3.86 Å [FrCl₁₂ cuboctahedron]", "Br": "4 Cl at 2.40 Å [BrCl₄ square]", "Cl1": "2 Cl at 2.29 Å (180° apart)", "Cl2": "1 Cl at 2.29 Å and 4 Fr at 3.86 Å", "Cl3": "1 Br at 2.40 Å and 4 Fr at 3.86 Å"}, "lowest_mixture_of_other_formulas": [{"formula": "FrCl5", "space_group": "C2/m", "share_of_atoms": 0.6, "formation_energy_eV_per_atom": -0.95, "structure_is_by_analogy": true}, {"formula": "FrBrCl2", "space_group": "R-3m", "share_of_atoms": 0.4, "formation_energy_eV_per_atom": -1.308, "structure_is_by_analogy": true}], "energy_above_that_mixture_meV_per_atom": 40}, "structure": {"cell": {"a": 7.676, "c": 10.927}, "sites": [["Fr", "4d", 0, 0.5, 0.25], ["Br", "2a", 0, 0, 0], ["Cl", "2b", 0, 0, 0.5], ["Cl", "4e", 0, 0, 0.2908], ["Cl", "8h", 0.2208, 0.2208, 0]], "relaxed_in": "r²SCAN+rVV10", "before_relaxation": {"source": "a guess, made by putting other elements into another crystal's structure, with its cell estimated from like compounds, by learned potentials and a fit to DFT's volumes", "space_group": "I4/mmm", "cell": {"a": 7.853, "c": 11.175}, "sites": [["Fr", "4d", 0, 0.5, 0.25], ["Br", "2a", 0, 0, 0], ["Cl", "2b", 0, 0, 0.5], ["Cl", "4e", 0, 0, 0.2925], ["Cl", "8h", 0.2174, 0.2174, 0]]}}, "notes_on_the_results": {"notes": ["The relaxed crystal is itself among the listed phases, one built by analogy with a form of Cs₂BrCl₇.", "No moments survive from a start with parallel spins.", "The band gap is direct, at the zone-boundary point k = (0.5, 0, 0.5). Here k is in the reciprocal axes of the conventional cell."]}, "run_times": {"relaxation_and_ground_state": ["The learned potential PET-MAD, first guess at the structure, which DFT may not use (10 atoms): 14 s on 4 vCPUs (Intel Xeon).", "r²SCAN+rVV10 single point, 3 runs (10 atoms): from 28 s (3×3×3 k-mesh) to 59 s (3×3×3 k-mesh, spin-polarised) on 4 vCPUs (Intel Xeon), summing to 2.1 min.", "r²SCAN+rVV10 relaxation (10 atoms, 3×3×3 k-mesh, 4 steps): 78 s on 4 vCPUs (Intel Xeon).", "r²SCAN+rVV10 single point with band energies, 4 runs (10 atoms, 3×3×3 k-mesh): from 34 s (bands at 17 k-points) to 50 s (bands at 40 k-points) on 4 vCPUs (Intel Xeon), summing to 2.8 min.", "r²SCAN+rVV10+SOC single point with band energies (10 atoms, 3×3×3 k-mesh, bands at 7 k-points): 51 s on 16 vCPUs (Intel Xeon).", "Together these used 39 vCPU-minutes."]}}